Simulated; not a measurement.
{"film": "amorphous In–Ga–Zn oxide (In:Ga:Zn = 3:2:1)", "defect": "an added N₂ molecule", "series": "N₂ molecules in amorphous In–Ga–Zn oxide (In:Ga:Zn = 3:2:1), from site to site", "method": "Plane-wave PAW DFT in our DFT code, at the one k-point (¼, ¼, ¼) and at the film's own fixed lattice. r²SCAN found the structures, with the middle of a smooth cutoff at 330 eV in the searches and then at 540 eV. HSE06, DD-PBE0 and HISS are single points at those structures, at 510 eV. DD-PBE0 has 1/ε∞ = 0.267 of exact exchange, by the film's calculated ε∞, and HISS is a double range-separated hybrid. An even number of electrons was relaxed without spin, and then tested for a lower magnetic state in r²SCAN, but not in the hybrids. \"HSE06, relaxed\" is no single point, but has each structure converged again in HSE06. At each charge DFT relaxed starting structures about the site. Where a first round of those gave a form of the wanted sort, with an even number of electrons, a learned potential proposed more. The lowest form of that sort was taken, which needn't be the lowest in the cell. Where hops were searched, it then settled, step by step, into any lower minimum that it reaches with its charge kept, either over less than 0.2 eV or, if that minimum is no hop away, by a way no higher than its lowest hop. The film wasn't annealed about it. Only whole, neutral N₂ was searched. The first starts lay within about 3.5 Å of the chosen O, and were followed wherever they relaxed to. No dispersion correction was added, which would lower a molecule's energy in the film. Its turning and rattling are treated as harmonic vibrations, which is crude in a wide void. A hop moves the defect by over 1.5 Å, or changes which anions are bonded to each other. It keeps its charge all the way, and in r²SCAN has a barrier back of at least 0.15 eV. Ways on which the charge leaves for a band weren't aimed at, and don't count. A hop may only cross the void that it's in, and leaving that can take several times as much, so the lowest doesn't show how mobile it is. It starts beside its cell's widest void, so the barriers to leaving that are probably higher than those between narrower places. A hop's barrier is r²SCAN's highest saddle over the start, with no zero-point energy or correction for images. Where it has several, those within 0.1 eV of that one were tested too, and some lower ones, as where its prefactor is large. Its rate adds the waiting time over any of them that lengthens the wait by a quarter or more in some method. An untested one may still be the slowest. A rate is along that one way, and counts no time in any minimum but the start. A hop's end may fall further. A single hop may be undone, so these aren't the activation energies of diffusion. Climbing-image nudged elastic bands (NEBs) ran towards the likeliest neighbouring minima. A saddle was sought at each hump, and any that converged was relaxed down both sides, until saddles, or NEBs with no hump, joined the two ends, or a few rounds had run. The lowest hops found are given, with each sort of end in turn. Rates are from harmonic transition-state theory with quantum modes and no thermal expansion, times Skodje and Truhlar's tunnelling factor for a parabolic barrier. A prefactor is one saddle's rate divided by exp(−barrier/kT), so it includes the zero-point energy, which the barrier leaves out. Every method's rate has r²SCAN's prefactor, in which any other mode within 15 cm⁻¹ of zero counts as 15. The modes are the whole cell's, at the lower cutoff. Structures and charges are r²SCAN's. A way that was still unjoined after a few rounds of NEBs was dropped, unless those put it under every joined hop, in which case more were run. In, Ga and Zn count as bonded to O, F or N within 2.65, 2.35 and 2.5 Å, and to Cl within 0.35 more. Two anions are bonded within 2.1 Å, or 2.3 with Cl. A metal's count of O leaves out an added O₂. Its bond to O is broken or made if it passes that length by 0.15 Å on both sides.", "film's_making": "The film is modelled by 8 cubic, periodic and stoichiometric cells of 174 atoms, with no surface and no hydrogen of their own. A learned potential cooled each from a melt, at 10 K/ps from 1,900 to 700 K, at no pressure. r²SCAN relaxed the cells to zero pressure, though a cube keeps a shear stress of about 1 GPa, and aged them: it put a vacancy (neutral, and +2) or a proton at each O, or a hydride beside each metal atom, relaxed, undid that and relaxed again, and kept any form that was over 0.04 eV lower with no O–O or metal–metal bond. A wider search can still find lower ones. A sputtered or ALD film isn't made so, and its structure may differ.", "known_errors": "At 14 sites of seven such defects in two compositions, r²SCAN's search was repeated with about twice the starts and paths. Two, of F and Cl in an O's place, found lower starts and hadn't ended. Of the others' 14 lowest barriers, eight stayed within 0.05 eV, and six fell, by 3 to 23%, so a lower hop is often missed. Converged again in cells four times as large, in r²SCAN at the lower cutoff, 13 barriers moved by 0.06 eV (root mean square; 4% of their mean), and one of them by about 20%. Another, which moves 26 atoms, didn't converge there. At the same structures, 94 r²SCAN barriers, none of them O₂'s, differed in VASP by 0.05 eV (root mean square; 4% of their mean), and the oxide ion's by 9%. Against the RPA at the same structures, 131 barriers of F, Cl, N₂ and the oxide ion differed by 8% in r²SCAN, 4% in HSE06, 5% in DD-PBE0 and 14% in HISS (root mean squares, over their mean of 1.3 eV). These defects' prefactors weren't tested, and nor was the harmonic approximation.", "lab_check": "We know of no measured barrier or rate that is surely this defect's, so these values are unchecked.", "cell": {"atoms": "In36 Ga24 Zn12 O102", "side_Å": 13.03, "film's_density_g/cm³": 6.15}, "site": "cell 4, site 107, an O that was chosen beside its cell's widest void", "charges": [{"charge": "0", "start": {"it_is": "an N₂ molecule", "bonds": ["N–N at 1.096 Å"], "its_anions": [{"atom": "N", "its_metals_(and_how_many_O_each_has)": "none", "Bader_charge_e": -0.01}, {"atom": "N", "its_metals_(and_how_many_O_each_has)": "In at 2.63 Å (5 O)", "Bader_charge_e": -0.09}]}, "search": "12 relaxations at neighbouring places, 10 NEBs and 9 saddles, some of which may be the same", "hops": [{"hop": "N₂ moves to another place", "its_move_Å": 5.33, "saddles_on_the_way": 1, "film's_change": {"furthest_move": "N by 5.67 Å", "move_over_0.5_Å": "2 N, 1 O and 1 In", "bonds_broken": "1 In–O", "bonds_made": "1 In–O"}, "saddle": {"its_unstable_mode_moves_most": "N", "bonds": ["N–N at 1.100 Å"], "its_anions": [{"atom": "N", "its_metals_(and_how_many_O_each_has)": "Zn at 2.40 Å (4 O)", "Bader_charge_e": -0.09}, {"atom": "N", "its_metals_(and_how_many_O_each_has)": "none", "Bader_charge_e": -0.04}], "atoms_within_3.5_Å_of_the_moving_N_xyz": "N 0.00 0.00 0.00; N -0.20 0.50 0.96; O -2.24 -1.09 -0.31; O 1.53 -1.46 1.40; O -1.00 1.84 -1.52; Zn -0.14 2.70 0.00; Ga -2.20 0.43 -1.56; In 1.18 -2.58 -0.31; In -1.55 -1.69 1.80; O 1.73 2.30 0.56; In 2.48 0.35 1.68; O 1.63 -1.85 -2.22; O -1.42 -0.71 -2.97; O -0.45 -3.23 0.92; Zn 0.45 2.01 -2.82", "imaginary_wavenumber_cm⁻¹": 59}, "end": {"it_is": "an N₂ molecule", "bonds": ["N–N at 1.100 Å"], "its_anions": [{"atom": "N", "its_metals_(and_how_many_O_each_has)": "none", "Bader_charge_e": -0.03}, {"atom": "N", "its_metals_(and_how_many_O_each_has)": "In at 2.63 Å (5 O)", "Bader_charge_e": -0.1}]}, "end_over_the_start_eV": {"r²SCAN": 1.09, "HSE06": 1.09, "DD-PBE0": 1.08, "HISS": 1.09}, "barrier_eV": {"r²SCAN": 2.02, "HSE06": 2.02, "DD-PBE0": 2.02, "HISS": 2.06, "HSE06, relaxed": 2.04}, "barrier's_range_across_methods": {"eV": 0.04, "percent_of_their_mean": 2}, "zero-point_change_eV": 0.01, "rates": {"100 °C": {"prefactor_THz": 6.3, "log10_of_the_rate_per_second": {"r²SCAN": -14.5, "HSE06": -14.5, "DD-PBE0": -14.5, "HISS": -15.0, "HSE06, relaxed": -14.7}, "range_in_decades": 0.5}, "250 °C": {"prefactor_THz": 7.1, "log10_of_the_rate_per_second": {"r²SCAN": -6.6, "HSE06": -6.6, "DD-PBE0": -6.6, "HISS": -7.0, "HSE06, relaxed": -6.8}, "range_in_decades": 0.4}, "400 °C": {"prefactor_THz": 7.4, "log10_of_the_rate_per_second": {"r²SCAN": -2.3, "HSE06": -2.3, "DD-PBE0": -2.3, "HISS": -2.6, "HSE06, relaxed": -2.4}, "range_in_decades": 0.3}}, "notes": ["At the end, relaxing in HSE06 led to another structure, with a move of 1.2 Å, so that has no value."]}], "barriers_of_the_other_hops_that_were_found,_in_r²SCAN_at_the_lower_cutoff_eV": [2.04, 2.21, 2.95, 3.3]}], "note_on_the_runs": "A run of rough relaxations has up to four, with the time of all and the steps of the longest.", "run_times": ["rough r²SCAN relaxations of a search, in our DFT code, 3 runs (176 atoms): 752 to 820 s each on 4 vCPUs (AMD EPYC 9755).", "rough r²SCAN bands, with their saddles and descents, in our DFT code, 10 runs (176 atoms): 285 to 4,028 s each on 4 vCPUs (AMD EPYC, AMD EPYC 9755, Intel Xeon).", "r²SCAN saddle search and single point, in our DFT code (176 atoms): 421 s on 8 vCPUs (AMD EPYC 9755).", "single points in HSE06, DD-PBE0, HISS, with the search for lower states, in our DFT code, 2 runs (176 atoms): 673 to 807 s each on 16 vCPUs (AMD EPYC).", "HSE06 saddle search and single point, in our DFT code (176 atoms): 1,743 s on 16 vCPUs (AMD EPYC 9755).", "r²SCAN relaxation and single point, in our DFT code (176 atoms): 548 s on 8 vCPUs (AMD EPYC 9755).", "HSE06 relaxation and single point, in our DFT code (176 atoms): 767 s on 16 vCPUs (AMD EPYC).", "the whole cell's rough r²SCAN force constants, by finite differences, in our DFT code, 2 runs (176 atoms): 17,681 to 25,248 s each on 4 vCPUs (AMD EPYC, AMD EPYC 9755)."]}